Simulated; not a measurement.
{"film": "amorphous In–Ga oxide (In:Ga = 2:1)", "defect": "an oxygen vacancy", "series": "Oxygen vacancies in amorphous In–Ga oxide (In:Ga = 2:1), from site to site", "method": "Plane-wave PAW DFT in our DFT code, at the one k-point (¼, ¼, ¼) and at the film's own fixed lattice. r²SCAN found the structures, with the middle of a smooth cutoff at 330 eV in the searches and then at 540 eV. HSE06, DD-PBE0 and HISS are single points at those structures, at 510 eV. DD-PBE0 has 1/ε∞ = 0.259 of exact exchange, by the film's calculated ε∞, and HISS is a double range-separated hybrid. An even number of electrons was relaxed without spin, and then tested for a lower magnetic state in r²SCAN, but in the hybrids only at saddles with a narrow gap. \"HSE06, relaxed\" is no single point, but has each structure converged again in HSE06. At each charge DFT relaxed starting structures about the site, and for a full shell that stayed there a learned potential proposed more. The lowest form at the site was taken, which needn't be the lowest in the cell. Where hops were searched, it then settled, step by step, into any lower minimum that it reaches with its electrons kept, either over less than 0.2 eV or, if that minimum is no hop away, by a way no higher than its lowest hop. Values are for the settled form unless they say otherwise. A vacancy lies at that O site of the perfect film which is left over when all O are matched to those by the least movement, so it can move while trapped electrons stay on some of the same metals. An ionised one often settles at another site, and its main level then includes that move. Annealing, which wasn't done, would let an ionised one find lower sites and the glass close up further about it, and so raise its levels. A hop moves an O or H by over 1.5 Å to another site, or changes what an H is bonded to. It keeps any trapped electrons at every minimum and saddle on its way, and in r²SCAN has a barrier back of at least 0.15 eV. Its barrier is r²SCAN's highest saddle over the start, with no zero-point energy or correction for images. Where it has several, those within 0.1 eV of that one were tested too, and some lower ones, as where its prefactor is large. Its rate adds the waiting time over any of them that lengthens the wait by a quarter or more in some method. An untested one may still be the slowest. A rate is along that one way, and counts no time in any minimum but the start. A hop's end may fall further. A single hop may be undone, so these aren't the activation energies of diffusion. Climbing-image nudged elastic bands (NEBs) ran towards the likeliest neighbouring minima. A saddle was sought at each hump, and any that converged was relaxed down both sides, until saddles, or NEBs with no hump, joined the two ends, or a few rounds had run. The lowest hops found are given, with each sort of end in turn. Rates are from harmonic transition-state theory with quantum modes and no thermal expansion, times Skodje and Truhlar's tunnelling factor for a parabolic barrier. A prefactor is one saddle's rate divided by exp(−barrier/kT), so it includes the zero-point energy, which the barrier leaves out. Every method's rate has r²SCAN's prefactor, in which any other mode within 15 cm⁻¹ of zero counts as 15. The modes are the whole cell's, at the lower cutoff. Structures and charges are r²SCAN's. In, Ga and Zn count as bonded to O within 2.65, 2.35 and 2.5 Å, and to H within 2.45, 2.2 and 2.25. A bond to O is broken or made if it passes that by 0.15 Å on both sides. Coordinates are in Å from the O, the vacant site, the H or the middle of two H.", "film's_making": "The film is modelled by 8 cubic, periodic and stoichiometric cells of 180 atoms, with no surface and no hydrogen of their own. A learned potential cooled each from a melt, at 10 K/ps from 1,900 to 700 K, at no pressure. r²SCAN relaxed the cells to zero pressure, though a cube keeps a shear stress of about 1 GPa, and aged them: it put a vacancy (neutral, and +2) or a proton at each O, or a hydride beside each metal atom, relaxed, undid that and relaxed again, and kept any form that was over 0.04 eV lower with no O–O or metal–metal bond. A wider search can still find lower ones. A sputtered or ALD film isn't made so, and its structure may differ.", "known_errors": "At 34 sites r²SCAN's search was repeated with twice the effort and another seed. Of their 50 lowest barriers, 37 stayed within 0.05 eV. The rest moved by a median of 24%, and three several-fold, mostly as the defect began in another form. At the full cutoff and with opposite finite differences, 12 hops' r²SCAN prefactors moved by 0.08 of a decade (root mean square; 20%), but the harmonic approximation itself wasn't tested. Converged again in cells eight times as large, in r²SCAN at the lower cutoff, 61 barriers moved by 0.10 eV (root mean square; 12% of their mean), and most where the defect rearranges the film widely. Nine more had saddles whose filled level lay over r²SCAN's conduction edge or within 0.3 eV of it, and at least four of those ionised. Even with their electrons kept at the defect, the nine fell by 25% on average (17% in HSE06 at those structures), and two by over 75%. At the same structures, 31 r²SCAN barriers differed in VASP by 0.05 eV (root mean square; 6%). Against the RPA at the same structures, 36 barriers of defects with H were on average 12% lower in r²SCAN, and 7 to 8% in HSE06 and DD-PBE0, while HISS's scattered by 12%. For 24 of bare vacancies, the root mean square difference was 5% in HSE06 and DD-PBE0, 10% in r²SCAN and 14% in HISS. ", "lab_check": "We found no measured barrier or rate that is known to be this defect's, so these values are unchecked. Models of films' anneals and transistors' drift that were built on like calculations have missed their tests against measurements.", "cell": {"atoms": "In48 Ga24 O108", "side_Å": 13.2, "film's_density_g/cm³": 6.44}, "site": "cell 5, site 160 (InGa2), an O that was chosen at random, apart from its cell's others, but its defect then led to a lower form of the cell, in which it needn't be a typical one", "charges": [{"charge": "+2", "start": {"vacant_O_site_in_the_perfect_film,_which_isn't_the_chosen_one": {"its_metals_(and_how_many_O_each_has)": "Ga at 1.87 Å (4 O), In at 2.08 Å (6 O), In at 2.19 Å (5 O), In at 2.46 Å (6 O)", "Bader_charge_e": -1.31, "electron's_potential_energy_over_the_mean_at_O_eV": -0.11}}, "search": "20 relaxations at neighbouring places, 56 NEBs and 69 saddles", "hops": [{"hop": "the vacancy moves", "saddles_on_the_way": 1, "film's_change": {"furthest_move": "O by 2.29 Å", "move_over_0.5_Å": "8 O and 3 In", "bonds_broken": "6 In–O and 2 Ga–O", "bonds_made": "4 In–O and 1 Ga–O"}, "saddle": {"its_unstable_mode_moves_most": "O", "moving_O's_metals": "In at 2.03 Å (5 O), In at 2.10 Å (6 O), In at 2.21 Å (6 O)", "atoms_within_3.5_Å_of_the_moving_O_xyz": "O 0.00 0.00 0.00; In -1.47 1.24 -0.63; In -0.31 -1.94 -0.72; In 1.87 1.17 0.03; O 1.89 -0.10 1.80; O 0.13 2.67 0.12; Ga 0.31 0.03 2.72; O -1.74 -0.51 -2.07; O 1.77 -2.31 -0.28; O -1.11 -2.70 1.06; Ga 2.53 -1.79 1.28; O -1.19 -0.94 3.13", "imaginary_wavenumber_cm⁻¹": 37}, "end": {"metals_about_the_emptied_site": "In3Ga"}, "end_over_the_start_eV": {"r²SCAN": -0.02, "HSE06": -0.08, "DD-PBE0": -0.08, "HISS": -0.11, "HSE06, relaxed": 0.01}, "barrier_eV": {"r²SCAN": 0.37, "HSE06": 0.29, "DD-PBE0": 0.29, "HISS": 0.22}, "barrier's_range_across_methods": {"eV": 0.15, "percent_of_their_mean": 50}, "zero-point_change_eV": 0.03, "rates": {"100 °C": {"prefactor_THz": 0.3, "log10_of_the_rate_per_second": {"r²SCAN": 6.5, "HSE06": 7.5, "DD-PBE0": 7.6, "HISS": 8.5}, "range_in_decades": 2.0}, "250 °C": {"prefactor_THz": 0.35, "log10_of_the_rate_per_second": {"r²SCAN": 8.0, "HSE06": 8.7, "DD-PBE0": 8.8, "HISS": 9.4}, "range_in_decades": 1.4}, "400 °C": {"prefactor_THz": 0.37, "log10_of_the_rate_per_second": {"r²SCAN": 8.8, "HSE06": 9.4, "DD-PBE0": 9.4, "HISS": 9.9}, "range_in_decades": 1.1}}, "notes": ["At the saddle, a run in relaxed HSE06 failed."]}, {"hop": "the vacancy moves", "saddles_on_the_way": 5, "film's_change": {"furthest_move": "O by 1.83 Å", "move_over_0.5_Å": "11 O, 3 In and 2 Ga", "bonds_broken": "9 In–O and 2 Ga–O", "bonds_made": "8 In–O and 1 Ga–O"}, "saddle": {"its_unstable_mode_moves_most": "O", "moving_O's_metals": "Ga at 1.82 Å (5 O), In at 2.12 Å (5 O)", "atoms_within_3.5_Å_of_the_moving_O_xyz": "O 0.00 0.00 0.00; Ga 1.73 0.54 -0.10; In -1.07 -1.71 -0.64; Ga -0.62 -0.50 2.32; O -1.82 -1.42 1.28; O 0.79 -2.48 -1.32; In -0.30 1.13 -2.67; O 2.53 -0.32 1.43; O 1.81 2.22 0.69; O 1.46 1.95 -1.93; O -2.49 -0.55 -1.83; O 2.94 -0.24 -1.31; O -0.91 1.22 2.91; O -1.83 2.12 -1.78", "imaginary_wavenumber_cm⁻¹": 178}, "end": {"metals_about_the_emptied_site": "InGa3"}, "end_over_the_start_eV": {"r²SCAN": -0.35, "HSE06": -0.49, "DD-PBE0": -0.49, "HISS": -0.64, "HSE06, relaxed": -0.4}, "barrier_eV": {"r²SCAN": 0.44, "HSE06": 0.31, "DD-PBE0": 0.32, "HISS": 0.27, "HSE06, relaxed": 0.39}, "barrier's_range_across_methods": {"eV": 0.17, "percent_of_their_mean": 48}, "zero-point_change_eV": 0.03, "other_saddles_that_slow_it": [{"over_r²SCAN's_highest_eV": {"r²SCAN": -0.13, "HSE06": -0.18, "DD-PBE0": -0.18, "HISS": -0.26}, "imaginary_wavenumber_cm⁻¹": 38, "zero-point_change_eV": 0.05, "prefactor_THz": {"100 °C": 0.029, "250 °C": 0.035, "400 °C": 0.038}}], "rates": {"100 °C": {"prefactor_THz": 0.11, "log10_of_the_rate_per_second": {"r²SCAN": 5.1, "HSE06": 6.8, "DD-PBE0": 6.8, "HISS": 7.4, "HSE06, relaxed": 5.8}, "range_in_decades": 2.3}, "250 °C": {"prefactor_THz": 0.12, "log10_of_the_rate_per_second": {"r²SCAN": 6.8, "HSE06": 8.1, "DD-PBE0": 8.0, "HISS": 8.5, "HSE06, relaxed": 7.3}, "range_in_decades": 1.7}, "400 °C": {"prefactor_THz": 0.13, "log10_of_the_rate_per_second": {"r²SCAN": 7.7, "HSE06": 8.7, "DD-PBE0": 8.7, "HISS": 9.1, "HSE06, relaxed": 8.1}, "range_in_decades": 1.4}}, "notes": ["Its rates count the other saddle given too, while the barrier and the prefactor beside them are those of r²SCAN's highest alone. A height over it is from single points at both saddles, as the search left them, with spin tested only at a narrow gap. Relaxed HSE06 takes HSE06's."]}, {"hop": "the vacancy moves", "saddles_on_the_way": 4, "film's_change": {"furthest_move": "O by 2.42 Å", "move_over_0.5_Å": "7 O, 1 In and 2 Ga", "bonds_broken": "6 In–O and 3 Ga–O", "bonds_made": "4 In–O and 3 Ga–O"}, "saddle": {"its_unstable_mode_moves_most": "O", "moving_O's_metals": "In at 1.99 Å (5 O), In at 2.18 Å (6 O)", "atoms_within_3.5_Å_of_the_moving_O_xyz": "O 0.00 0.00 0.00; In 0.69 -0.17 -1.86; In 1.02 1.81 0.66; Ga 1.90 -1.28 1.43; O 1.91 0.44 2.02; O 2.26 1.23 -1.17; O -0.63 2.10 2.08; In -1.70 2.07 -1.65; O 0.56 -2.41 2.03; O -0.27 3.22 -0.50; O -2.42 -2.21 -0.48; O -0.36 1.22 -3.16; O 3.00 -1.71 0.01; In -0.98 -3.27 0.73", "imaginary_wavenumber_cm⁻¹": 145}, "end": {"metals_about_the_emptied_site": "In2Ga"}, "end_over_the_start_eV": {"r²SCAN": 0.08, "HSE06": -0.13, "DD-PBE0": -0.15, "HISS": -0.37, "HSE06, relaxed": -0.07}, "barrier_eV": {"r²SCAN": 0.58, "HSE06": 0.32, "DD-PBE0": 0.31, "HISS": 0.06, "HSE06, relaxed": 0.41}, "barrier's_range_across_methods": {"eV": 0.51, "percent_of_their_mean": 152}, "zero-point_change_eV": 0.1, "other_saddles_that_slow_it": [{"over_r²SCAN's_highest_eV": {"r²SCAN": -0.14, "HSE06": -0.09, "DD-PBE0": -0.08, "HISS": -0.01}, "imaginary_wavenumber_cm⁻¹": 116, "zero-point_change_eV": 0.07, "prefactor_THz": {"100 °C": 0.011, "250 °C": 0.014, "400 °C": 0.017}}], "rates": {"100 °C": {"prefactor_THz": 0.005, "log10_of_the_rate_per_second": {"r²SCAN": 1.9, "HSE06": 5.3, "DD-PBE0": 5.5, "HISS": 8.7, "HSE06, relaxed": 4.2}, "range_in_decades": 6.8}, "250 °C": {"prefactor_THz": 0.0076, "log10_of_the_rate_per_second": {"r²SCAN": 4.3, "HSE06": 6.7, "DD-PBE0": 6.8, "HSE06, relaxed": 5.9}, "range_in_decades": 2.5}, "400 °C": {"prefactor_THz": 0.0092, "log10_of_the_rate_per_second": {"r²SCAN": 5.6, "HSE06": 7.5, "DD-PBE0": 7.6, "HSE06, relaxed": 6.9}, "range_in_decades": 2.0}}, "notes": ["No rate is given where the highest saddle counted, with its zero-point energy, is under 2kT, or where it would pass kT/h, as the theory then fails.", "Its rates count the other saddle given too, while the barrier and the prefactor beside them are those of r²SCAN's highest alone. A height over it is from single points at both saddles, as the search left them, with spin tested only at a narrow gap. Relaxed HSE06 takes HSE06's."]}]}, {"charge": "0", "start": {"vacant_O_site_in_the_perfect_film": {"its_metals_(and_how_many_O_each_has)": "Ga at 1.82 Å (4 O), Ga at 1.92 Å (6 O), In at 2.15 Å (6 O)", "Bader_charge_e": -1.32, "electron's_potential_energy_over_the_mean_at_O_eV": 0.01}, "trapped_electrons": {"of_the_highest_filled_level": "Ga with 3 O has 25% (and gains 0.77 e), In with 5 O has 12% (and gains 0.35 e)", "closest_of_those_metals": "Ga–In at 2.93 Å, against 3.32 in the perfect film"}}, "search": "15 relaxations at neighbouring places, 13 NEBs and 14 saddles", "ionising": "It can give electrons to the conduction band. In r²SCAN the lowest such way found has its top 0.41 eV over the start. That is only an upper bound, and has no rate, since the band lies well over its true edge at this k-point. That way is lower than any hop that was found at this charge, so in r²SCAN it would probably ionise first.", "hops": [{"hop": "the vacancy moves", "saddles_on_the_way": 1, "film's_change": {"furthest_move": "O by 3.03 Å", "move_over_0.5_Å": "1 O", "bonds_broken": "3 In–O", "bonds_made": "2 In–O and 1 Ga–O"}, "saddle": {"its_unstable_mode_moves_most": "O", "moving_O's_metals": "Ga at 1.89 Å (5 O), In at 2.16 Å (6 O), Ga at 2.19 Å (4 O)", "atoms_within_3.5_Å_of_the_moving_O_xyz": "O 0.00 0.00 0.00; Ga 1.53 0.33 -1.06; In -0.91 -0.45 1.91; Ga -1.08 1.89 -0.25; O -2.21 1.01 0.97; O 0.63 -0.37 -2.54; In -1.09 -2.33 -0.68; O 0.55 0.86 2.72; O -2.40 -0.95 -1.37; O 2.65 -1.13 -0.68; O 2.56 1.45 0.39; In 1.88 -2.42 0.88; In -1.41 0.07 -2.95; O -2.38 1.65 -1.61; O 0.60 -1.92 2.67; Ga 1.93 1.87 2.04; O -1.78 -2.43 1.51", "imaginary_wavenumber_cm⁻¹": 204}, "end": {"trapped_electrons": {"of_the_highest_filled_level": "In with 4 O has 16% (and gains 0.58 e), In with 5 O has 11% (and gains 0.35 e), In with 6 O has 7% (and gains 0.21 e)", "closest_of_those_metals": "In–In at 2.94 Å, against 3.14 in the perfect film"}, "metals_about_the_emptied_site": "In3Ga"}, "end_over_the_start_eV": {"r²SCAN": -0.25, "HSE06": -0.32, "DD-PBE0": -0.31, "HISS": -0.32, "HSE06, relaxed": -0.37}, "barrier_eV": {"r²SCAN": 1.12, "HSE06": 1.26, "DD-PBE0": 1.32, "HISS": 1.61, "HSE06, relaxed": 1.23}, "barrier's_range_across_methods": {"eV": 0.49, "percent_of_their_mean": 37}, "zero-point_change_eV": -0.05, "rates": {"100 °C": {"prefactor_THz": 29.0, "log10_of_the_rate_per_second": {"HSE06": -3.6, "DD-PBE0": -4.3, "HISS": -8.3, "HSE06, relaxed": -3.1}, "range_in_decades": 5.1}, "250 °C": {"prefactor_THz": 25.0, "log10_of_the_rate_per_second": {"HSE06": 1.2, "DD-PBE0": 0.7, "HISS": -2.1, "HSE06, relaxed": 1.6}, "range_in_decades": 3.7}, "400 °C": {"prefactor_THz": 23.0, "log10_of_the_rate_per_second": {"HSE06": 3.9, "DD-PBE0": 3.5, "HISS": 1.3, "HSE06, relaxed": 4.2}, "range_in_decades": 2.9}}, "notes": ["At the saddle, in r²SCAN, the highest filled level lies over the conduction edge or within 0.3 eV of it, so in a larger cell the band may take its electrons.", "At the end, in r²SCAN, the highest filled level lies over the conduction edge or within 0.3 eV of it, so in a larger cell the band may take its electrons."]}]}], "note_on_the_runs": "A run of rough relaxations has up to four, with the time of all and the steps of the longest.", "run_times": ["rough r²SCAN relaxations of a search, in our DFT code, 12 runs (179 atoms): 211 to 630 s each on 8 vCPUs (AMD EPYC, Intel Xeon).", "rough r²SCAN bands, with their saddles and descents, in our DFT code, 72 runs (179 atoms): 122 to 4,696 s each on 8 vCPUs (AMD EPYC, AMD EPYC 9755, Intel Xeon).", "rough r²SCAN relaxations of a search, in our DFT code, 14 runs (179 atoms): 394 to 1,030 s each on 4 vCPUs (AMD EPYC, Intel Xeon).", "rough r²SCAN bands, with their saddles and descents, in our DFT code, 59 runs (179 atoms): 197 to 6,659 s each on 4 vCPUs (AMD EPYC, Intel Xeon).", "r²SCAN saddle search and single point, in our DFT code, 5 runs (179 atoms): 14 to 23 s each on one H100.", "single points in HSE06, DD-PBE0, HISS, with the search for lower states, in our DFT code, 8 runs (179 atoms): 39 to 125 s each on one H100.", "r²SCAN relaxation and single point, in our DFT code, 4 runs (179 atoms): 12 to 23 s each on one H100.", "HSE06 relaxation and single point, in our DFT code, 4 runs (179 atoms): 21 to 25 s each on one H100.", "the whole cell's rough r²SCAN force constants, by finite differences, in our DFT code, 11 runs (179 atoms): 196 to 265 s each on one H100.", "HSE06 saddle search and single point, in our DFT code, 3 runs (179 atoms): 31 to 32 s each on one H100.", "single points in r²SCAN, HSE06, DD-PBE0, HISS, with the search for lower states, in our DFT code, 7 runs (179 atoms): 46 to 95 s each on one H100."]}